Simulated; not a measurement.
{"formula": "CaYAg10", "space_group": "Pmmm", "property": "Bader charges", "method": {"name": "r²SCAN, with Bader's analysis of the density", "program": "our DFT code", "known_error": "In our tests on over 100 crystals, our DFT code's and VASP's mean charges of an element differed by 0.01 e in the median, and by about 0.3 e at most, in perchlorates, where our DFT code's match a calculation with all the electrons."}, "notes": ["Sites are numbered by element in the order of the structure's list, and are given only where an element's atoms differ by 0.05 e or more.", "A Bader charge is not an oxidation state: in a salt it's usually smaller, and in an alloy it also counts how the atoms share the space.", "Our own script averages the atoms' charges, and gives any maximum of the density on a bond between two like atoms of a non-metal or metalloid to those atoms.", "Electrons between the atoms, as in an electride, count as an atom's unless the density has a maximum there."], "structure": {"cell": {"a": 4.64, "b": 5.543, "c": 9.571}, "sites": [["Ca", "1a", 0, 0, 0], ["Y", "1g", 0, 0.5, 0.5], ["Ag", "1d", 0.5, 0, 0.5], ["Ag", "1f", 0.5, 0.5, 0], ["Ag", "2q", 0, 0, 0.335], ["Ag", "2r", 0, 0.5, 0.1696], ["Ag", "4v", 0.5, 0.2526, 0.2535]], "relaxed_in": "r²SCAN", "starting_structure": "a guess, made by putting other elements into a known structure and scaling its cell"}, "values": {"mean_charges_e": {"Ca": 1.46, "Y": 1.77, "Ag": -0.32}, "charges_of_unlike_sites_e": {"Ag1": -0.27, "Ag2": -0.28, "Ag3": -0.4, "Ag4": -0.39, "Ag5": -0.28}, "mean_basin_volumes_Å3": {"Ca": 15.7, "Y": 18.4, "Ag": 21.2}}, "ground_state": {"method": "r²SCAN", "program": "our DFT code", "energy_above_hull_meV_per_atom": 51, "magnetic_order": "none"}, "run_times": {"this_property": ["Our DFT code, r²SCAN single point with Bader charges (12 atoms, 378 k-points): 27 s on 16 vCPUs (Intel Xeon)."]}}